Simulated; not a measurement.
{"material": "amorphous Ge₃₀Sb₁₉Si₉Se₄₂", "family": "chalcogenide glasses", "design": {"Ge": 30, "As": 0, "Sb": 19, "Si": 9, "Ga": 0, "chalcogens": {"Se": 100}}, "nominal_atomic_percent": {"Ge": 30, "Sb": 19, "Si": 9, "Se": 42.0}, "method": "One small cell of this glass, which a learned potential quenched from the melt. r²SCAN-D3 in the DFT code relaxed the atoms without spin, in a cell whose volume the potential had set, and HSE06 was run on the result. A gap lies between a cell's highest filled and lowest empty levels at Γ. The gap without tail states leaves about four orbitals per hundred atoms out of each band. The formation energy is from the elements' crystals, with no correction. The quench is many orders of magnitude faster than any real melt's, and the glass has no hydrogen or pores, so a deposited film may be denser or lighter. This composition may crystallise or unmix when it is really melted. In tests r²SCAN-D3 lowered the potential's resting cells by 20 to 75 meV/atom, so the potential's structures are approximate.", "check_against_measurements": "None of these values has been checked against measurements.", "atoms_in_the_cell": {"Ge": 24, "Sb": 16, "Se": 34, "Si": 7}, "shows_crystalline_order": false, "formation_energy_ev_per_atom": -0.092, "r2scan_gap_ev": 0.565, "r2scan_gap_without_tail_states_ev": 1.239, "hse06_gap_ev": 0.818, "hse06_gap_without_tail_states_ev": 1.577, "relaxation": {"converged": true, "steps": 27, "energy_change_ev": -2.588, "largest_force_left_ev_per_angstrom": 0.046}, "structure_from_the_learned_potential": {"cubic_cell_side_angstrom": 13.315, "positions_angstrom": {"Ge": [[9.765, 7.33, 8.839], [10.32, 9.337, 7.52], [0.094, 2.9, 9.642], [1.441, 9.221, 10.882], [0.747, 1.132, 13.232], [3.227, 1.322, 7.902], [4.072, 12.412, 5.52], [4.953, 10.377, 11.854], [12.811, 5.614, 3.736], [12.409, 10.11, 8.592], [5.214, 4.63, 12.286], [8.503, 11.298, 4.898], [9.163, 7.494, 4.245], [13.004, 2.821, 7.099], [5.847, 12.497, 9.484], [11.508, 10.291, 2.25], [2.897, 8.634, 1.318], [11.903, 6.294, 9.6], [0.7, 9.862, 2.417], [3.935, 6.892, 11.575], [6.088, 3.521, 2.973], [9.007, 10.9, 10.81], [10.863, 11.68, 0.39], [10.351, 8.097, 2.06]], "Sb": [[11.109, 1.207, 3.644], [11.424, 1.002, 0.786], [11.057, 3.804, 10.531], [7.805, 8.539, 10.284], [8.218, 1.642, 2.968], [11.699, 10.827, 11.184], [2.312, 12.796, 9.659], [1.268, 3.702, 0.45], [8.212, 11.709, 13.299], [4.121, 2.104, 11.899], [11.12, 11.744, 4.475], [8.503, 1.261, 0.068], [4.702, 0.732, 1.12], [11.743, 3.993, 13.29], [0.779, 11.928, 7.346], [8.569, 5.306, 0.148]], "Se": [[6.282, 1.256, 10.76], [8.69, 5.683, 7.425], [2.677, 11.111, 12.92], [1.645, 7.218, 12.391], [11.086, 8.526, 5.421], [3.827, 8.972, 10.022], [11.698, 0.019, 10.413], [1.914, 4.497, 9.807], [8.52, 12.454, 8.917], [0.443, 3.454, 2.9], [12.312, 6.782, 1.546], [12.494, 5.434, 7.239], [3.012, 6.515, 2.708], [5.214, 4.673, 8.247], [6.723, 9.361, 7.97], [0.422, 8.112, 8.769], [7.36, 4.928, 11.199], [5.118, 8.288, 13.287], [2.589, 4.424, 5.902], [6.418, 5.048, 4.796], [5.429, 0.503, 7.295], [7.023, 12.79, 3.698], [7.61, 9.385, 3.831], [4.265, 9.784, 3.139], [8.966, 7.898, 0.063], [10.392, 4.696, 4.221], [6.09, 5.262, 1.229], [1.353, 12.21, 2.926], [10.55, 2.404, 7.114], [1.007, 8.868, 4.638], [3.927, 2.546, 2.79], [2.145, 0.76, 5.806], [4.274, 7.701, 6.21], [3.037, 10.712, 7.03]], "Si": [[3.143, 3.725, 8.036], [3.159, 8.159, 4.254], [8.375, 10.766, 7.319], [0.478, 0.863, 10.854], [2.302, 12.934, 0.972], [10.475, 4.589, 6.51], [4.62, 5.434, 6.145]]}}, "structure_relaxed_by_dft": {"cubic_cell_side_angstrom": 13.315, "positions_angstrom": {"Ge": [[9.572, 7.549, 8.61], [10.666, 9.391, 7.423], [13.299, 2.852, 9.539], [0.847, 8.651, 11.714], [0.511, 0.966, 13.252], [3.231, 1.331, 7.966], [4.118, 12.674, 5.283], [4.164, 10.643, 11.776], [12.771, 5.467, 3.894], [12.825, 9.838, 8.65], [5.296, 4.53, 12.216], [9.204, 11.775, 4.739], [8.965, 7.983, 4.077], [12.735, 2.941, 6.991], [5.906, 12.622, 9.127], [11.906, 10.244, 2.013], [3.075, 8.29, 1.547], [11.468, 6.185, 9.44], [1.061, 9.737, 2.404], [4.045, 7.062, 11.383], [5.919, 3.357, 2.975], [8.7, 11.079, 10.68], [10.956, 11.641, 0.205], [10.508, 8.093, 1.997]], "Sb": [[11.44, 1.388, 3.278], [11.123, 1.033, 0.418], [11.109, 3.858, 10.664], [7.445, 8.798, 9.703], [8.317, 2.01, 2.993], [11.418, 10.841, 10.911], [2.455, 12.839, 9.751], [1.071, 3.442, 0.688], [8.255, 11.317, 0.334], [4.347, 1.814, 11.892], [11.868, 11.908, 4.193], [7.983, 0.845, 0.377], [4.786, 0.397, 1.082], [11.617, 4.114, 0.204], [1.14, 11.884, 7.312], [8.485, 5.403, 0.564]], "Se": [[6.509, 1.213, 10.62], [8.484, 5.966, 7.178], [2.008, 11.133, 12.881], [2.004, 6.733, 12.812], [11.094, 8.694, 5.171], [2.831, 9.248, 10.211], [11.767, 13.248, 9.982], [1.84, 4.362, 9.961], [8.575, 12.602, 8.685], [0.341, 2.876, 3.188], [12.404, 6.558, 1.582], [12.252, 5.513, 7.155], [2.959, 6.317, 2.967], [5.187, 4.648, 8.39], [6.99, 9.618, 7.256], [0.153, 7.562, 9.455], [7.728, 4.542, 11.601], [4.925, 8.559, 13.271], [2.524, 4.309, 6.054], [6.243, 4.876, 4.828], [5.414, 0.84, 7.136], [7.807, 0.407, 4.93], [8.134, 10.371, 3.144], [4.551, 9.441, 3.291], [9.285, 7.823, 13.191], [10.318, 4.899, 4.104], [5.799, 5.183, 1.308], [1.697, 12.038, 3.017], [10.24, 2.578, 7.169], [1.065, 8.818, 4.667], [3.854, 2.199, 2.794], [2.044, 0.839, 5.919], [4.132, 7.563, 6.52], [3.425, 10.836, 6.844]], "Si": [[3.122, 3.706, 8.209], [3.24, 8.058, 4.466], [8.843, 10.933, 7.068], [0.453, 0.839, 10.793], [2.238, 12.933, 0.938], [10.215, 4.69, 6.382], [4.541, 5.344, 6.278]]}}, "run_times": ["a learned potential's quench at 0.5 K/ps in LAMMPS, 4 melts to a run, 4 runs (400 atoms): 5,969 to 9,394 s each on 4 vCPUs (AMD EPYC).", "a learned potential's quench of 6 small cells in LAMMPS (81 atoms): 335 s on 4 vCPUs (AMD EPYC).", "r²SCAN-D3 relaxation, 6 runs (78 to 84 atoms): 112 to 411 s each on 16 vCPUs (AMD EPYC, Intel Xeon).", "r²SCAN-D3 single point, 6 runs (78 to 84 atoms): 11 to 18 s each on 16 vCPUs (AMD EPYC).", "HSE06 single point, 6 runs (78 to 84 atoms): 24 to 44 s each on 16 vCPUs (AMD EPYC)."]}